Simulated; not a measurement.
{"material": "amorphous Sb₁₂Si₉Se₇₉", "family": "chalcogenide glasses", "design": {"Ge": 0, "As": 0, "Sb": 12, "Si": 9, "Ga": 0, "chalcogens": {"Se": 100}}, "nominal_atomic_percent": {"Sb": 12, "Si": 9, "Se": 79.0}, "method": "One small cell of this glass. Two learned potentials were used, both NEPs fitted to r²SCAN-D3. The second is the first, fitted further with 1,739 structures of Sb with S, Se or Te. The second quenched this cell from the melt, at the density of its own larger glasses. The first's quench, which is also among the runs, only gave the glass's own record its density. r²SCAN-D3 in the DFT code relaxed the atoms without spin, with the volume held, and HSE06 was run on the result. A gap lies between a cell's highest filled and lowest empty levels at Γ. The gap without tail states leaves about four orbitals per hundred atoms out of each band. The formation energy is from the elements' crystals, with no correction. The quench is many orders of magnitude faster than any real melt's, and the glass has no hydrogen or pores, so a deposited film may be denser or lighter. This composition may crystallise or unmix when it is really melted. The potentials' structures are approximate, which can leave the gaps a little too narrow, and the second's haven't been compared with measurements. No glass with Sb and without Ge was compared with measurements.", "check_against_measurements": "None of these values has been checked against measurements.", "atoms_in_the_cell": {"Sb": 10, "Se": 64, "Si": 7}, "shows_crystalline_order": false, "formation_energy_ev_per_atom": -0.139, "r2scan_gap_ev": null, "r2scan_gap_without_tail_states_ev": 1.85, "hse06_gap_ev": null, "hse06_gap_without_tail_states_ev": 2.436, "relaxation": {"converged": true, "largest_force_left_ev_per_angstrom": 0.036}, "structure_from_the_learned_potential": {"cubic_cell_side_angstrom": 13.676, "positions_angstrom": {"Sb": [[9.652, 4.914, 5.81], [6.132, 8.502, 11.605], [1.673, 1.331, 5.126], [9.896, 6.784, 0.699], [11.858, 4.055, 2.912], [13.376, 13.572, 1.943], [5.024, 10.425, 2.813], [4.41, 12.553, 8.931], [8.373, 8.259, 8.853], [3.402, 1.377, 0.113]], "Se": [[12.495, 13.046, 5.29], [1.966, 8.291, 7.453], [3.661, 2.996, 5.51], [4.291, 6.528, 4.936], [7.207, 9.409, 0.176], [0.252, 12.401, 11.998], [6.88, 1.701, 8.76], [2.262, 5.229, 9.096], [13.479, 2.934, 6.032], [9.458, 4.944, 2.527], [1.079, 1.994, 2.657], [12.908, 5.989, 4.467], [13.462, 0.715, 13.113], [2.147, 6.157, 12.584], [8.977, 2.747, 13.028], [9.084, 13.536, 10.328], [6.266, 7.153, 7.781], [6.167, 12.287, 12.983], [9.759, 12.456, 12.322], [10.875, 0.816, 2.147], [12.735, 9.545, 5.224], [11.365, 9.295, 12.172], [5.698, 12.842, 3.525], [1.238, 8.184, 11.759], [1.453, 9.446, 2.319], [7.401, 7.348, 1.314], [9.369, 11.7, 3.833], [9.237, 4.897, 8.403], [6.582, 9.566, 4.729], [1.842, 7.12, 2.257], [7.116, 10.264, 9.974], [10.873, 8.72, 2.177], [9.46, 7.524, 5.304], [2.84, 12.701, 1.203], [12.71, 7.569, 11.325], [6.039, 0.756, 6.757], [7.154, 4.377, 5.527], [12.433, 3.809, 12.789], [7.415, 12.505, 6.891], [13.537, 10.895, 8.591], [3.284, 10.527, 10.128], [12.894, 5.348, 0.846], [5.863, 4.067, 0.845], [3.688, 5.559, 10.93], [9.764, 1.556, 5.699], [3.198, 11.732, 6.754], [2.347, 0.421, 8.675], [2.156, 11.436, 13.032], [5.007, 0.375, 11.907], [6.867, 3.589, 12.46], [5.643, 3.698, 8.948], [10.323, 4.37, 11.926], [12.089, 7.315, 7.868], [12.308, 9.743, 0.609], [4.123, 6.893, 2.59], [8.135, 13.249, 0.14], [8.074, 6.881, 11.057], [5.292, 1.982, 1.809], [2.734, 10.305, 4.106], [2.454, 1.926, 10.48], [11.985, 1.205, 8.705], [0.869, 3.5, 9.794], [10.798, 12.849, 8.911], [2.544, 5.082, 5.435]], "Si": [[11.956, 1.297, 6.416], [13.488, 9.02, 7.314], [7.254, 11.751, 4.75], [10.532, 13.641, 4.239], [11.711, 7.538, 5.596], [7.061, 5.022, 7.718], [2.078, 10.414, 8.232]]}}, "structure_relaxed_by_dft": {"cubic_cell_side_angstrom": 13.676, "positions_angstrom": {"Sb": [[9.427, 4.79, 5.364], [6.377, 8.474, 11.578], [1.789, 1.209, 5.185], [9.485, 6.757, 0.724], [11.932, 4.188, 2.512], [13.58, 0.036, 2.04], [4.998, 10.749, 2.788], [4.554, 12.45, 9.085], [8.302, 8.189, 8.616], [3.905, 1.729, 0.11]], "Se": [[12.736, 12.849, 5.37], [2.096, 8.106, 7.106], [3.797, 2.771, 5.611], [4.13, 6.037, 3.817], [7.519, 9.399, 0.077], [0.321, 12.138, 12.596], [6.924, 1.899, 8.773], [1.711, 5.136, 9.484], [0.136, 2.575, 6.66], [9.368, 4.624, 2.269], [1.139, 2.202, 2.861], [12.7, 5.453, 4.716], [13.568, 0.674, 13.182], [2.121, 7.34, 12.462], [8.348, 2.93, 12.217], [9.207, 13.578, 10.688], [6.024, 7.213, 7.716], [6.291, 12.332, 13.208], [9.891, 12.36, 12.671], [11.016, 0.717, 2.355], [12.711, 9.307, 4.984], [11.029, 9.34, 12.136], [5.834, 13.076, 3.676], [0.749, 8.706, 11.157], [1.601, 9.678, 1.974], [7.035, 7.456, 1.344], [9.503, 11.579, 4.197], [9.136, 5.021, 8.045], [6.527, 9.734, 4.672], [0.974, 7.566, 2.779], [7.265, 10.242, 9.928], [10.57, 8.549, 2.252], [9.427, 7.408, 5.006], [3.05, 13.149, 1.175], [12.329, 7.588, 11.22], [5.862, 0.601, 7.009], [6.867, 4.424, 5.298], [12.12, 3.846, 12.876], [7.576, 12.628, 7.011], [0.123, 10.712, 8.312], [3.376, 10.218, 10.144], [12.648, 5.738, 0.548], [5.901, 4.469, 1.123], [3.328, 6.188, 10.778], [10.126, 1.387, 6.011], [3.616, 11.504, 6.85], [2.452, 0.279, 8.877], [2.705, 11.95, 12.855], [5.543, 0.559, 12.06], [6.454, 4.288, 12.509], [5.652, 3.834, 8.854], [10.238, 4.199, 11.537], [12.117, 7.236, 7.705], [11.886, 9.706, 0.579], [2.574, 5.999, 2.062], [8.309, 13.134, 0.49], [8.278, 6.872, 10.835], [5.735, 2.229, 1.872], [2.623, 10.661, 3.872], [2.819, 1.769, 10.72], [12.397, 0.482, 8.993], [1.046, 3.254, 10.744], [10.668, 12.547, 9.24], [3.121, 5.022, 5.659]], "Si": [[12.248, 0.938, 6.777], [13.602, 8.835, 7.052], [7.33, 11.837, 4.872], [10.735, 13.512, 4.427], [11.644, 7.35, 5.445], [6.938, 5.146, 7.462], [2.35, 10.126, 8.144]]}}, "notes_on_the_results": {"why_null": "Values of r2scan_gap_ev and hse06_gap_ev that aren't known to be sound are left out."}, "run_times": ["the first learned potential's quench at 0.5 K/ps in LAMMPS, 4 melts to a run, 4 runs (400 atoms): 4,463 to 4,490 s each on 4 vCPUs (AMD EPYC).", "the second learned potential's quench at 0.5 K/ps in LAMMPS, 16 melts to a run: 6,368 s on 16 vCPUs (AMD EPYC).", "the second learned potential's quench of small cells in LAMMPS, 6 cells to a run: 133 s on 8 vCPUs (AMD EPYC).", "r²SCAN-D3 relaxation of the atoms in the DFT code, 6 cells to a run: 327 s on 16 vCPUs (AMD EPYC).", "HSE06 single point, 6 cells to a run: 608 s on 16 vCPUs (Intel Xeon).", "r²SCAN-D3 single point, 6 cells to a run: 48 s on 16 vCPUs (AMD EPYC)."]}